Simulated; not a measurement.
{"material": "I4₁/amd TaBO₄(100) on P-4m2 InGaP₂(100) [zincblende (110)]", "family": "junctions of semiconductors and insulators", "design": {"substrate": "InGaP2", "film": "TaBO4", "fit": 1}, "method": "One abrupt interface between two stoichiometric slabs in vacuum, at 0 K, with the film strained to the substrate. Indices are on the axes of each space group's standard setting. Each crystal was relaxed beforehand in r²SCAN+rVV10 in VASP. The learned potential PET-MAD ranked its faces and endings, and with D3 chose the arrangement, and but for magnetic metals and some other magnets set the film's thinning and inner displacements and each slab's far face, which DFT holds as they are. r²SCAN+rVV10 in our DFT code (PAW, 480 eV, dipole correction) relaxed up to 6 Å on each side of the interface, and the same atoms of each slab alone, for up to three pairs of endings. The values are those of the pair with the highest work of separation less the cost of its two cuts, which is the potential's less what the bare slabs gain in DFT. Band edges are those of the unstrained bulk crystals in HSE06, plus any spin–orbit shift from r²SCAN in VASP, lined up by the atoms' potentials in each slab's middle, and followed to the interface along any field there.", "check_against_measurements": {"summary": "The valence offsets were compared with published measurements on 103 pairs, whatever face was measured, and the conduction offsets on 40, many of them derived from measured gaps. They were 0.91 and 0.93 eV off (root mean square). Half of the valence offsets were within 0.38 eV, but 19 missed by over 1 eV, and the worst by 3.9 eV. Sorted afterwards, those with a face that is said to be made neutral by a partly filled plane, or with a warning of a field, did no better than predicting no change, and those with a gap of over 6 eV were about 1.2 eV off. The work and the dipole are unchecked. About a fifth of the library was added after this comparison: most of its magnets, ordered alloys and semimetals, every crystal of over 24 atoms, and those with Pr, Nd or a noble gas.", "properties": {"valence offset": {"bar": "missed, with a mean error in a change of 0.92 eV, against a bar of 0.35 and 1.76 for predicting no change", "least_change_taken_as_resolved": "0.95 eV"}, "conduction offset": {"bar": "missed, with a mean error in a change of 0.70 eV, against a bar of 0.35 and 1.42 for predicting no change", "least_change_taken_as_resolved": "0.95 eV"}}}, "warnings": ["Under this face, InGaP₂'s ordered cell has planes with unlike shares of In and Ga, where a random alloy's are alike. So its bare levels and the values belong to this ordering and ending, and needn't be the alloy's.", "InGaP₂ is a small ordered cell, which stands for a crystal whose mixed atoms are usually disordered. Its gap and band edges may differ from a random one's by a few tenths of an eV.", "Nothing tests how far the two crystals would react in time, or whether this interface could be grown. Other faces, endings or oxygen contents can give very different values."], "substrate": {"formula": "InGaP2", "space_group": "P-4m2", "lattice_lengths_A": [3.985, 3.985, 5.709], "face": "(100)", "cells_in_the_ending": 1, "outer_planes_before_relaxing": "InP, GaP at 2.0 Å", "on_the_relaxed_bare_face": "each element's outermost atom lies at a depth of 0.0 Å for P, 0.6 Å for In and 2.1 Å for Ga", "hse06_gap_eV": 1.78, "r2scan_rvv10_gap_without_spin_orbit_coupling_eV": 1.39, "spin_orbit_coupling_included": true, "bare_ionisation_energy_eV": 5.42, "bare_electron_affinity_eV": 3.64}, "film": {"formula": "TaBO4", "space_group": "I4_1/amd", "lattice_lengths_A": [6.203, 6.203, 5.486], "face": "(100)", "cells_in_the_ending": 1, "outer_planes_before_relaxing": "O₂, Ta₂B₂O₄ at 1.1 Å, O₂ at 2.2 Å", "on_the_relaxed_bare_face": "each element's outermost atom lies at a depth of 0.0 Å for O, 0.4 Å for B and 1.2 Å for Ta", "note": "The lattice lengths are the unstrained crystal's, and the bare levels the strained film's.", "hse06_gap_eV": 5.29, "r2scan_rvv10_gap_without_spin_orbit_coupling_eV": 4.11, "spin_orbit_coupling_included": true, "bare_ionisation_energy_eV": 8.79, "bare_electron_affinity_eV": 3.5}, "fit": "2 cells of TaBO₄(100) on 3 of InGaP₂(100), with [001] along [001], in 68.2 Å² and 216 atoms; the film is strained by +4.1% and −3.6% in the plane and −0.8% along its normal", "values": {"valence_offset_eV": -3.14, "conduction_offset_eV": 0.37, "work_of_separation_J_per_m2": 1.41, "shortest_distance_across_A": 2.12, "interface_dipole_eV": 0.23, "alignment": "straddling (type I), with the lower conduction edge in InGaP₂ and the higher valence edge in InGaP₂"}, "standard_errors": {}, "definitions": {"valence_offset_eV": "The film's valence edge less the substrate's.", "conduction_offset_eV": "The film's conduction edge less the substrate's.", "work_of_separation_J_per_m2": "The energy to part the interface into two relaxed slabs, with the film still strained.", "shortest_distance_across_A": "The shortest distance between an atom of the substrate and one of the film.", "interface_dipole_eV": "How far joining raises the film's levels against the substrate's, from where a common vacuum level puts them."}, "search": ["the learned potential PET-MAD, with D3's dispersion, relaxed 32 placings of 2 pairs of endings, and has a work of separation of 1.37 J/m² for this one", "InGaP₂ ends, before relaxing and in one cell of its face, in InP, GaP at 2.0 Å", "TaBO₄ ends, before relaxing and in one cell of its face, in O₂, Ta₂B₂O₄ at 1.1 Å, O₂ at 2.2 Å", "InGaP₂'s indices are on its ordered cell's axes, and its (100) is the (110) face of its parent zincblende"], "other_endings": ["in the same DFT with InGaP₂ ending in GaP, InP at 2.0 Å, which ranks 0.11 J/m² behind: valence offset −3.12 eV, conduction offset +0.39 eV, dipole −0.09 eV and work of separation 1.30 J/m², with a bare ionisation energy of 5.76 eV for InGaP₂ and O–Ga nearest across (its joined cell's furthest atom, of Ga, moved 0.28 Å)"], "bonding": "shortest distance across 2.12 Å (O–In, the film's atom first); contacts within 1.17 times their covalent radii and 0.7 Å of both atoms' shortest: O–In 5.9 per nm² at 2.12–2.37 Å, Ta–P 4.4 per nm² at 2.70–2.96 Å", "structure": {"cell_A": [[0.0, 5.709, 0.0], [-11.954, 0.0, 0.0], [0.0, 0.0, 56.0]], "symbols": "Ga P In P Ga P In P Ga P In P Ga P In P Ga P In P Ga P In P Ga P In P Ga P In P Ga P In P Ga P In P Ga P In P Ga P In P Ga P In P Ga P In P Ga P In P Ga P In P Ga P In P Ga P In P O O Ta Ta B B O O O O O O O O Ta Ta B B O O O O O O O O Ta Ta B B O O O O O O O O Ta Ta B B O O O O O O O O Ta Ta B B O O O O O O O O Ta Ta B B O O O O O O O O Ta Ta B B O O O O O O O O Ta Ta B B O O O O O O O O Ta Ta B B O O O O O O O O Ta Ta B B O O O O O O O O Ta Ta B B O O O O O O O O Ta Ta B B O O O O O O", "substrate_atoms": 72, "positions_from_the_learned_potential_A": [[-5.98, 2.5, 8.05], [-7.97, 1.45, 7.35], [-7.97, 0.02, 9.49], [-5.98, 4.18, 9.66], [-5.97, 2.84, 11.64], [-7.97, 1.52, 11.57], [-7.97, 0.0, 13.6], [-5.98, 4.16, 13.6], [-5.98, 2.85, 15.59], [-7.97, 1.55, 15.59], [-7.97, 0.0, 17.58], [-5.98, 4.16, 17.58], [-5.98, 2.85, 19.57], [-7.97, 1.55, 19.57], [-7.97, 0.0, 21.56], [-5.98, 4.16, 21.56], [-5.98, 2.85, 23.56], [-7.97, 1.55, 23.56], [-7.96, 5.7, 25.53], [-5.98, 4.14, 25.55], [-5.95, 2.84, 27.57], [-7.98, 1.55, 27.51], [-7.99, 5.46, 29.24], [-5.87, 4.0, 29.6], [-2.0, 2.5, 8.05], [-3.99, 1.45, 7.35], [-3.98, 0.02, 9.49], [-1.99, 4.18, 9.66], [-1.99, 2.84, 11.64], [-3.98, 1.52, 11.57], [-3.98, 0.0, 13.6], [-1.99, 4.16, 13.6], [-1.99, 2.85, 15.59], [-3.98, 1.55, 15.59], [-3.98, 0.0, 17.58], [-1.99, 4.16, 17.58], [-1.99, 2.85, 19.57], [-3.98, 1.55, 19.57], [-3.98, 0.0, 21.56], [-1.99, 4.16, 21.56], [-1.99, 2.85, 23.56], [-3.98, 1.55, 23.56], [-3.98, 5.69, 25.55], [-1.99, 4.14, 25.54], [-1.98, 2.87, 27.58], [-3.97, 1.58, 27.5], [-3.97, 5.7, 29.41], [-1.93, 4.21, 29.48], [-9.97, 2.5, 8.05], [-0.0, 1.45, 7.35], [-11.95, 0.02, 9.49], [-9.96, 4.18, 9.66], [-9.96, 2.84, 11.64], [-11.95, 1.52, 11.57], [0.0, 0.0, 13.6], [-9.96, 4.16, 13.6], [-9.96, 2.85, 15.59], [0.0, 1.55, 15.59], [0.0, 0.0, 17.58], [-9.96, 4.16, 17.58], [-9.96, 2.85, 19.57], [0.0, 1.55, 19.57], [0.0, 0.0, 21.56], [-9.96, 4.16, 21.56], [-9.96, 2.85, 23.56], [0.0, 1.55, 23.56], [-0.01, 5.69, 25.56], [-9.95, 4.15, 25.54], [-10.0, 2.86, 27.55], [-0.01, 1.58, 27.5], [-11.93, 0.14, 29.52], [-10.08, 4.03, 29.56], [-10.68, 3.39, 48.65], [-1.71, 4.16, 48.65], [-7.69, 0.09, 47.52], [-10.67, 1.75, 47.52], [-10.68, 4.46, 47.73], [-1.71, 3.09, 47.73], [-11.73, 5.52, 47.73], [-0.65, 2.03, 47.73], [-9.62, 5.52, 47.74], [-8.74, 2.03, 47.74], [-1.71, 4.01, 46.43], [-10.67, 3.54, 46.43], [-7.69, 0.62, 45.6], [-10.67, 1.22, 45.6], [-10.68, 3.08, 44.49], [-1.71, 4.48, 44.49], [-1.71, 1.61, 44.48], [-10.67, 0.23, 44.48], [-8.77, 2.61, 44.48], [-9.59, 4.94, 44.48], [-0.63, 2.6, 44.48], [-11.76, 4.95, 44.48], [-10.67, 1.2, 43.38], [-1.72, 0.65, 43.38], [-10.69, 3.5, 42.52], [-1.69, 4.05, 42.52], [-1.71, 0.21, 41.41], [-10.68, 1.63, 41.41], [-10.68, 4.47, 41.41], [-1.71, 3.08, 41.41], [-11.75, 5.47, 41.41], [-0.64, 2.08, 41.41], [-9.59, 5.47, 41.41], [-8.77, 2.08, 41.42], [-1.7, 4.05, 40.3], [-10.68, 3.5, 40.3], [-1.73, 0.65, 39.45], [-10.66, 1.2, 39.45], [-10.67, 3.07, 38.34], [-1.71, 4.49, 38.34], [-1.71, 1.62, 38.34], [-10.67, 0.23, 38.34], [-8.76, 2.62, 38.33], [-9.6, 4.94, 38.33], [-0.62, 2.61, 38.34], [-11.76, 4.94, 38.34], [-10.67, 1.2, 37.23], [-1.72, 0.65, 37.23], [-10.69, 3.5, 36.37], [-1.69, 4.05, 36.37], [-1.71, 0.21, 35.26], [-10.68, 1.63, 35.27], [-10.68, 4.46, 35.25], [-1.71, 3.09, 35.26], [-11.76, 5.47, 35.23], [-0.63, 2.08, 35.24], [-9.6, 5.46, 35.26], [-8.77, 2.09, 35.29], [-1.72, 4.06, 34.14], [-10.67, 3.48, 34.14], [-1.72, 0.65, 33.28], [-10.66, 1.21, 33.29], [-10.66, 3.03, 32.16], [-1.72, 4.52, 32.16], [-1.7, 1.61, 32.13], [-10.66, 0.25, 32.18], [-8.74, 2.62, 32.13], [-9.58, 4.92, 32.24], [-0.63, 2.66, 32.11], [-11.73, 4.91, 32.13], [-10.7, 1.16, 31.07], [-1.67, 0.68, 31.06], [-4.7, 3.39, 48.65], [-7.68, 4.16, 48.65], [-1.71, 0.09, 47.52], [-4.7, 1.75, 47.52], [-4.7, 4.46, 47.73], [-7.69, 3.09, 47.73], [-5.75, 5.52, 47.73], [-6.63, 2.03, 47.73], [-3.64, 5.52, 47.74], [-2.77, 2.03, 47.74], [-7.69, 4.01, 46.43], [-4.7, 3.54, 46.43], [-1.71, 0.62, 45.6], [-4.7, 1.22, 45.6], [-4.7, 3.08, 44.49], [-7.69, 4.48, 44.49], [-7.69, 1.61, 44.48], [-4.69, 0.23, 44.48], [-2.79, 2.61, 44.48], [-3.62, 4.94, 44.48], [-6.6, 2.6, 44.48], [-5.78, 4.95, 44.48], [-4.69, 1.2, 43.38], [-7.7, 0.65, 43.38], [-4.71, 3.5, 42.52], [-7.67, 4.05, 42.52], [-7.69, 0.21, 41.41], [-4.7, 1.63, 41.41], [-4.7, 4.47, 41.41], [-7.68, 3.08, 41.41], [-5.77, 5.47, 41.41], [-6.61, 2.08, 41.41], [-3.61, 5.47, 41.41], [-2.8, 2.08, 41.42], [-7.68, 4.05, 40.3], [-4.71, 3.5, 40.3], [-7.7, 0.65, 39.45], [-4.68, 1.2, 39.45], [-4.7, 3.07, 38.34], [-7.69, 4.49, 38.34], [-7.69, 1.62, 38.34], [-4.7, 0.23, 38.34], [-2.78, 2.62, 38.33], [-3.62, 4.94, 38.33], [-6.6, 2.61, 38.34], [-5.78, 4.94, 38.34], [-4.69, 1.2, 37.23], [-7.7, 0.65, 37.23], [-4.71, 3.5, 36.37], [-7.67, 4.05, 36.37], [-7.69, 0.21, 35.3], [-4.69, 1.63, 35.29], [-4.7, 4.47, 35.27], [-7.68, 3.06, 35.3], [-5.78, 5.46, 35.25], [-6.6, 2.08, 35.27], [-3.62, 5.46, 35.26], [-2.79, 2.08, 35.26], [-7.7, 4.05, 34.18], [-4.68, 3.47, 34.15], [-7.72, 0.64, 33.36], [-4.67, 1.2, 33.32], [-4.72, 3.02, 32.21], [-7.67, 4.49, 32.3], [-7.69, 1.57, 32.19], [-4.71, 0.24, 32.22], [-2.8, 2.63, 32.12], [-3.65, 4.9, 32.12], [-6.61, 2.59, 32.26], [-5.78, 4.92, 32.33], [-4.71, 1.15, 31.1], [-7.66, 0.58, 31.17]], "relaxed_positions_A": [[-5.98, 2.5, 8.05], [-7.97, 1.45, 7.35], [-7.97, 0.02, 9.49], [-5.98, 4.18, 9.66], [-5.97, 2.84, 11.64], [-7.97, 1.52, 11.57], [-7.97, 0.0, 13.6], [-5.98, 4.16, 13.6], [-5.98, 2.85, 15.59], [-7.97, 1.55, 15.59], [-7.97, 0.0, 17.58], [-5.98, 4.16, 17.58], [-5.98, 2.85, 19.57], [-7.97, 1.55, 19.57], [-7.97, 0.0, 21.56], [-5.98, 4.16, 21.56], [-5.98, 2.85, 23.56], [-7.97, 1.55, 23.56], [-7.96, 5.71, 25.53], [-5.98, 4.14, 25.57], [-5.94, 2.84, 27.59], [-7.96, 1.55, 27.54], [-7.99, 5.46, 29.27], [-5.84, 4.0, 29.63], [-2.0, 2.5, 8.05], [-3.99, 1.45, 7.35], [-3.98, 0.02, 9.49], [-1.99, 4.18, 9.66], [-1.99, 2.84, 11.64], [-3.98, 1.52, 11.57], [-3.98, 0.0, 13.6], [-1.99, 4.16, 13.6], [-1.99, 2.85, 15.59], [-3.98, 1.55, 15.59], [-3.98, 0.0, 17.58], [-1.99, 4.16, 17.58], [-1.99, 2.85, 19.57], [-3.98, 1.55, 19.57], [-3.98, 0.0, 21.56], [-1.99, 4.16, 21.56], [-1.99, 2.85, 23.56], [-3.98, 1.55, 23.56], [-3.98, 5.69, 25.54], [-1.99, 4.15, 25.55], [-1.97, 2.87, 27.56], [-3.95, 1.59, 27.49], [-3.95, 5.73, 29.41], [-1.93, 4.2, 29.49], [-9.97, 2.5, 8.05], [-0.0, 1.45, 7.35], [-11.95, 0.02, 9.49], [-9.96, 4.18, 9.66], [-9.96, 2.84, 11.64], [-11.95, 1.52, 11.57], [0.0, 0.0, 13.6], [-9.96, 4.16, 13.6], [-9.96, 2.85, 15.59], [0.0, 1.55, 15.59], [0.0, 0.0, 17.58], [-9.96, 4.16, 17.58], [-9.96, 2.85, 19.57], [0.0, 1.55, 19.57], [0.0, 0.0, 21.56], [-9.96, 4.16, 21.56], [-9.96, 2.85, 23.56], [0.0, 1.55, 23.56], [0.0, 5.68, 25.54], [-9.94, 4.15, 25.55], [-9.99, 2.85, 27.55], [-0.0, 1.58, 27.49], [-11.94, 0.14, 29.5], [-10.09, 4.03, 29.56], [-10.69, 3.41, 48.67], [-1.72, 4.17, 48.66], [-7.7, 0.11, 47.54], [-10.69, 1.76, 47.54], [-10.69, 4.47, 47.75], [-1.72, 3.11, 47.75], [-11.74, 5.54, 47.75], [-0.66, 2.04, 47.75], [-9.63, 5.54, 47.75], [-8.75, 2.04, 47.75], [-1.72, 4.03, 46.44], [-10.69, 3.55, 46.44], [-7.7, 0.64, 45.62], [-10.68, 1.23, 45.62], [-10.69, 3.09, 44.51], [-1.72, 4.49, 44.51], [-1.72, 1.63, 44.5], [-10.68, 0.24, 44.5], [-8.78, 2.63, 44.5], [-9.6, 4.96, 44.5], [-0.64, 2.62, 44.5], [-11.77, 4.96, 44.5], [-10.68, 1.21, 43.4], [-1.73, 0.66, 43.4], [-10.7, 3.51, 42.54], [-1.7, 4.07, 42.54], [-1.72, 0.23, 41.43], [-10.69, 1.65, 41.43], [-10.69, 4.48, 41.43], [-1.72, 3.1, 41.43], [-11.76, 5.49, 41.43], [-0.65, 2.1, 41.43], [-9.6, 5.48, 41.43], [-8.78, 2.1, 41.43], [-1.71, 4.07, 40.32], [-10.69, 3.51, 40.32], [-1.74, 0.66, 39.46], [-10.67, 1.21, 39.46], [-10.68, 3.08, 38.35], [-1.72, 4.5, 38.35], [-1.72, 1.63, 38.35], [-10.68, 0.24, 38.35], [-8.77, 2.63, 38.35], [-9.61, 4.95, 38.35], [-0.63, 2.63, 38.36], [-11.77, 4.95, 38.36], [-10.68, 1.21, 37.24], [-1.73, 0.66, 37.24], [-10.7, 3.51, 36.39], [-1.7, 4.07, 36.39], [-1.72, 0.22, 35.26], [-10.69, 1.65, 35.27], [-10.69, 4.47, 35.26], [-1.72, 3.1, 35.27], [-11.77, 5.48, 35.25], [-0.64, 2.1, 35.26], [-9.61, 5.48, 35.28], [-8.78, 2.1, 35.31], [-1.73, 4.07, 34.15], [-10.68, 3.49, 34.15], [-1.73, 0.67, 33.3], [-10.67, 1.22, 33.3], [-10.67, 3.04, 32.15], [-1.73, 4.54, 32.16], [-1.71, 1.63, 32.14], [-10.66, 0.26, 32.19], [-8.75, 2.64, 32.13], [-9.59, 4.93, 32.26], [-0.64, 2.67, 32.12], [-11.74, 4.92, 32.13], [-10.71, 1.18, 31.08], [-1.69, 0.69, 31.07], [-4.71, 3.41, 48.67], [-7.7, 4.17, 48.66], [-1.72, 0.11, 47.54], [-4.71, 1.76, 47.54], [-4.71, 4.47, 47.75], [-7.7, 3.11, 47.75], [-5.76, 5.54, 47.75], [-6.64, 2.04, 47.75], [-3.65, 5.54, 47.75], [-2.78, 2.04, 47.75], [-7.7, 4.03, 46.44], [-4.71, 3.55, 46.44], [-1.72, 0.64, 45.62], [-4.71, 1.23, 45.62], [-4.71, 3.09, 44.51], [-7.7, 4.49, 44.51], [-7.7, 1.63, 44.5], [-4.71, 0.24, 44.5], [-2.8, 2.63, 44.5], [-3.63, 4.96, 44.5], [-6.61, 2.62, 44.5], [-5.79, 4.96, 44.5], [-4.7, 1.21, 43.4], [-7.71, 0.66, 43.4], [-4.72, 3.51, 42.54], [-7.68, 4.07, 42.54], [-7.7, 0.23, 41.43], [-4.71, 1.65, 41.43], [-4.71, 4.48, 41.43], [-7.7, 3.1, 41.43], [-5.78, 5.49, 41.43], [-6.62, 2.1, 41.43], [-3.62, 5.48, 41.43], [-2.81, 2.1, 41.43], [-7.69, 4.07, 40.32], [-4.72, 3.51, 40.32], [-7.71, 0.66, 39.46], [-4.69, 1.21, 39.46], [-4.71, 3.08, 38.35], [-7.7, 4.5, 38.35], [-7.7, 1.63, 38.35], [-4.71, 0.24, 38.35], [-2.79, 2.63, 38.35], [-3.63, 4.95, 38.35], [-6.61, 2.63, 38.36], [-5.8, 4.95, 38.36], [-4.7, 1.21, 37.24], [-7.71, 0.66, 37.24], [-4.72, 3.51, 36.39], [-7.68, 4.07, 36.39], [-7.7, 0.23, 35.31], [-4.7, 1.65, 35.29], [-4.71, 4.48, 35.27], [-7.7, 3.08, 35.31], [-5.79, 5.48, 35.27], [-6.61, 2.09, 35.29], [-3.63, 5.47, 35.28], [-2.8, 2.1, 35.28], [-7.71, 4.07, 34.2], [-4.69, 3.48, 34.17], [-7.74, 0.67, 33.38], [-4.67, 1.21, 33.34], [-4.73, 3.03, 32.2], [-7.68, 4.51, 32.31], [-7.7, 1.59, 32.21], [-4.72, 0.25, 32.23], [-2.81, 2.65, 32.14], [-3.67, 4.91, 32.13], [-6.62, 2.6, 32.3], [-5.8, 4.94, 32.36], [-4.72, 1.17, 31.12], [-7.67, 0.59, 31.19]], "largest_force_eV_per_A": 0.062}, "run_times": ["structure search with the learned potential PET-MAD and D3 (216 atoms): 704 s on 16 vCPUs (AMD EPYC).", "r²SCAN+rVV10 potentials and edges of a bulk crystal in our DFT code, 2 runs (4 to 12 atoms): 5 to 7 s each on 16 vCPUs (AMD EPYC).", "HSE06 band edges of a bulk crystal in our DFT code, 2 runs (4 to 12 atoms): 8 s each on 16 vCPUs (AMD EPYC).", "r²SCAN+rVV10 relaxation of a slab in our DFT code, 5 runs (72 to 216 atoms): 71 to 1,719 s each on 16 vCPUs (AMD EPYC, Intel Xeon).", "r²SCAN+rVV10 single point of a slab in our DFT code, 5 runs (72 to 216 atoms): 33 to 246 s each on 16 vCPUs (AMD EPYC)."]}